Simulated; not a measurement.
{"series": "On a body-centred cubic metal's (110) face with an adatom, a metal atom takes 4 CO", "what_changes": "the metal", "about": "These values are gathered from the members' own records, and the series may have further members that aren't given here. A pair of members is compared in the methods that have both. The methods disagree on it if two put it in opposite orders, each by more than any stated margin, and it's otherwise too close to tell if one is within that margin. Signs are counted likewise. A percentage is null where the mean size is within the margin. Agreement between methods doesn't show that they're right.", "quantities": [{"quantity": "the energy to take up the last ligand, in eV", "methods_and_checks": ["A model of a step in thermal atomic layer etching. Materials and reagents are varied systematically, so this pair needn't be a known or workable etch. Each value is the energy of its equation's right side less the left, so a large positive one is a very unfavourable step. What isn't in square brackets is a gas. Each gas is the one written molecule, though some would condense or form dimers, as those of Al and Ga do strongly. Plane-wave PAW DFT, with no zero-point terms. Learned potentials proposed the structures, r²SCAN+rVV10 converged them, and any other method is a single point on those. RPBE has no dispersion term, so can put a state that dispersion binds, as it does a large adsorbed molecule, far too high. This sort of step hasn't been checked against measurements on surfaces."], "members": [{"member": "Mo", "note": "[Mo with 3 CO] + CO → [Mo with 4 CO]. No carbonyl was checked against measurements, and these methods may all bind CO far too strongly. The hybrids bind two CO to gaseous CoCl₂, NiCl₂ and CuCl 24 to 59% more weakly than r²SCAN+rVV10 does. With 3 CO, a ligand lies over 0.3 Å nearer to a terrace atom than to the adatom, but still has a bond to both. The surface has reduced one CO or more, by their Bader charges. With 3 CO, a CO is bound side-on, by its O too. With 4 CO, a ligand lies over 0.3 Å nearer to a terrace atom than to the adatom, but still has a bond to both. With 4 CO, a CO is bound side-on, by its O too. By a learned potential, the surface with 3 CO on its Mo atom is metastable by about 0.3 eV.", "r²SCAN+rVV10": -2.3, "rev-vdW-DF2": -2.15, "RPBE": -1.47}, {"member": "W", "note": "[W with 3 CO] + CO → [W with 4 CO]. No carbonyl was checked against measurements, and these methods may all bind CO far too strongly. The hybrids bind two CO to gaseous CoCl₂, NiCl₂ and CuCl 24 to 59% more weakly than r²SCAN+rVV10 does. With 3 CO, a ligand lies over 0.3 Å nearer to a terrace atom than to the adatom, but still has a bond to both. The surface has reduced one CO or more, by their Bader charges. With 3 CO, a CO is bound side-on, by its O too. With 4 CO, a ligand lies over 0.3 Å nearer to a terrace atom than to the adatom, but still has a bond to both. With 4 CO, a CO is bound side-on, by its O too. By a learned potential, the surface with 3 CO on its W atom is metastable by about 1.6 eV.", "r²SCAN+rVV10": -2.3, "rev-vdW-DF2": -2.15, "RPBE": -1.45}], "agreement": {"margin": 0.03, "all methods but RPBE": {"on_each_member's_sign": {"agree": 2, "disagree": 0}, "on_each_pair's_order": {"agree": 0, "disagree": 0, "too_close_to_tell": 1}}, "all methods": {"on_each_member's_sign": {"agree": 2, "disagree": 0}, "on_each_pair's_order": {"agree": 0, "disagree": 0, "too_close_to_tell": 1}}, "rev-vdW-DF2 against r²SCAN+rVV10": {"on_each_member's_sign": {"agree": 2, "disagree": 0}, "on_each_pair's_order": {"agree": 0, "disagree": 0, "too_close_to_tell": 1}, "mean_difference": 0.15, "mean_absolute_difference_as_percent_of_the_mean_size": 6.5, "mean_absolute_difference_in_changes_between_members_as_percent_of_their_mean_size": null}, "RPBE against r²SCAN+rVV10": {"on_each_member's_sign": {"agree": 2, "disagree": 0}, "on_each_pair's_order": {"agree": 0, "disagree": 0, "too_close_to_tell": 1}, "mean_difference": 0.84, "mean_absolute_difference_as_percent_of_the_mean_size": 36.5, "mean_absolute_difference_in_changes_between_members_as_percent_of_their_mean_size": null}}}, {"quantity": "the energy for the atom to leave with its ligands, in eV", "methods_and_checks": ["A model of a step in thermal atomic layer etching. Materials and reagents are varied systematically, so this pair needn't be a known or workable etch. Each value is the energy of its equation's right side less the left, so a large positive one is a very unfavourable step. What isn't in square brackets is a gas. Each gas is the one written molecule, though some would condense or form dimers, as those of Al and Ga do strongly. Plane-wave PAW DFT, with no zero-point terms. Learned potentials proposed the structures, r²SCAN+rVV10 converged them, and any other method is a single point on those. RPBE has no dispersion term, so can put a state that dispersion binds, as it does a large adsorbed molecule, far too high. This sort of step hasn't been checked against measurements on surfaces."], "members": [{"member": "Mo", "note": "[Mo with 4 CO] → [flat surface] + Mo(CO)₄. No carbonyl was checked against measurements, and these methods may all bind CO far too strongly. The hybrids bind two CO to gaseous CoCl₂, NiCl₂ and CuCl 24 to 59% more weakly than r²SCAN+rVV10 does. With 4 CO, a ligand lies over 0.3 Å nearer to a terrace atom than to the adatom, but still has a bond to both. The surface has reduced one CO or more, by their Bader charges. With 4 CO, a CO is bound side-on, by its O too.", "r²SCAN+rVV10": 7.44, "rev-vdW-DF2": 6.8, "RPBE": 4.24}, {"member": "W", "note": "[W with 4 CO] → [flat surface] + W(CO)₄. No carbonyl was checked against measurements, and these methods may all bind CO far too strongly. The hybrids bind two CO to gaseous CoCl₂, NiCl₂ and CuCl 24 to 59% more weakly than r²SCAN+rVV10 does. With 4 CO, a ligand lies over 0.3 Å nearer to a terrace atom than to the adatom, but still has a bond to both. The surface has reduced one CO or more, by their Bader charges. With 4 CO, a CO is bound side-on, by its O too.", "r²SCAN+rVV10": 7.98, "rev-vdW-DF2": 7.37, "RPBE": 4.85}], "agreement": {"margin": 0.03, "all methods but RPBE": {"on_each_member's_sign": {"agree": 2, "disagree": 0}, "on_each_pair's_order": {"agree": 1, "disagree": 0}}, "all methods": {"on_each_member's_sign": {"agree": 2, "disagree": 0}, "on_each_pair's_order": {"agree": 1, "disagree": 0}}, "rev-vdW-DF2 against r²SCAN+rVV10": {"on_each_member's_sign": {"agree": 2, "disagree": 0}, "on_each_pair's_order": {"agree": 1, "disagree": 0}, "mean_difference": -0.625, "mean_absolute_difference_as_percent_of_the_mean_size": 8.1, "mean_absolute_difference_in_changes_between_members_as_percent_of_their_mean_size": 5.6}, "RPBE against r²SCAN+rVV10": {"on_each_member's_sign": {"agree": 2, "disagree": 0}, "on_each_pair's_order": {"agree": 1, "disagree": 0}, "mean_difference": -3.17, "mean_absolute_difference_as_percent_of_the_mean_size": 41.1, "mean_absolute_difference_in_changes_between_members_as_percent_of_their_mean_size": 13.0}}}, {"quantity": "the energy of the whole removal from this site, in eV", "methods_and_checks": ["A model of a step in thermal atomic layer etching. Materials and reagents are varied systematically, so this pair needn't be a known or workable etch. Each value is the energy of its equation's right side less the left, so a large positive one is a very unfavourable step. What isn't in square brackets is a gas. Each gas is the one written molecule, though some would condense or form dimers, as those of Al and Ga do strongly. Plane-wave PAW DFT, with no zero-point terms. Learned potentials proposed the structures, r²SCAN+rVV10 converged them, and any other method is a single point on those. RPBE has no dispersion term, so can put a state that dispersion binds, as it does a large adsorbed molecule, far too high. This sort of step hasn't been checked against measurements on surfaces."], "members": [{"member": "Mo", "note": "[surface] + 4 CO → [flat surface] + Mo(CO)₄. No carbonyl was checked against measurements, and these methods may all bind CO far too strongly. The hybrids bind two CO to gaseous CoCl₂, NiCl₂ and CuCl 24 to 59% more weakly than r²SCAN+rVV10 does.", "r²SCAN+rVV10": -2.54, "rev-vdW-DF2": -2.39, "RPBE": -2.33}, {"member": "W", "note": "[surface] + 4 CO → [flat surface] + W(CO)₄. No carbonyl was checked against measurements, and these methods may all bind CO far too strongly. The hybrids bind two CO to gaseous CoCl₂, NiCl₂ and CuCl 24 to 59% more weakly than r²SCAN+rVV10 does.", "r²SCAN+rVV10": -1.99, "rev-vdW-DF2": -1.82, "RPBE": -1.77}], "agreement": {"margin": 0.03, "all methods but RPBE": {"on_each_member's_sign": {"agree": 2, "disagree": 0}, "on_each_pair's_order": {"agree": 1, "disagree": 0}}, "all methods": {"on_each_member's_sign": {"agree": 2, "disagree": 0}, "on_each_pair's_order": {"agree": 1, "disagree": 0}}, "rev-vdW-DF2 against r²SCAN+rVV10": {"on_each_member's_sign": {"agree": 2, "disagree": 0}, "on_each_pair's_order": {"agree": 1, "disagree": 0}, "mean_difference": 0.16, "mean_absolute_difference_as_percent_of_the_mean_size": 7.1, "mean_absolute_difference_in_changes_between_members_as_percent_of_their_mean_size": 3.6}, "RPBE against r²SCAN+rVV10": {"on_each_member's_sign": {"agree": 2, "disagree": 0}, "on_each_pair's_order": {"agree": 1, "disagree": 0}, "mean_difference": 0.215, "mean_absolute_difference_as_percent_of_the_mean_size": 9.5, "mean_absolute_difference_in_changes_between_members_as_percent_of_their_mean_size": 1.8}}}, {"quantity": "the energy of the whole removal from the bulk crystal, in eV", "methods_and_checks": ["A model of a step in thermal atomic layer etching. Materials and reagents are varied systematically, so this pair needn't be a known or workable etch. Each value is the energy of its equation's right side less the left, so a large positive one is a very unfavourable step. What isn't in square brackets is a gas. Each gas is the one written molecule, though some would condense or form dimers, as those of Al and Ga do strongly. Plane-wave PAW DFT, with no zero-point terms. Learned potentials proposed the structures, r²SCAN+rVV10 converged them, and any other method is a single point on those. RPBE has no dispersion term, so can put a state that dispersion binds, as it does a large adsorbed molecule, far too high. This sort of step hasn't been checked against measurements on surfaces."], "members": [{"member": "Mo", "note": "[Mo's share of the crystal] + 4 CO → Mo(CO)₄. No carbonyl was checked against measurements, and these methods may all bind CO far too strongly. The hybrids bind two CO to gaseous CoCl₂, NiCl₂ and CuCl 24 to 59% more weakly than r²SCAN+rVV10 does.", "r²SCAN+rVV10": -1.61, "rev-vdW-DF2": -1.51, "RPBE": -1.56}, {"member": "W", "note": "[W's share of the crystal] + 4 CO → W(CO)₄. No carbonyl was checked against measurements, and these methods may all bind CO far too strongly. The hybrids bind two CO to gaseous CoCl₂, NiCl₂ and CuCl 24 to 59% more weakly than r²SCAN+rVV10 does.", "r²SCAN+rVV10": -0.81, "rev-vdW-DF2": -0.83, "RPBE": -0.83}], "agreement": {"margin": 0.03, "all methods but RPBE": {"on_each_member's_sign": {"agree": 2, "disagree": 0}, "on_each_pair's_order": {"agree": 1, "disagree": 0}}, "all methods": {"on_each_member's_sign": {"agree": 2, "disagree": 0}, "on_each_pair's_order": {"agree": 1, "disagree": 0}}, "rev-vdW-DF2 against r²SCAN+rVV10": {"on_each_member's_sign": {"agree": 2, "disagree": 0}, "on_each_pair's_order": {"agree": 1, "disagree": 0}, "mean_difference": 0.04, "mean_absolute_difference_as_percent_of_the_mean_size": 5.0, "mean_absolute_difference_in_changes_between_members_as_percent_of_their_mean_size": 15.0}, "RPBE against r²SCAN+rVV10": {"on_each_member's_sign": {"agree": 2, "disagree": 0}, "on_each_pair's_order": {"agree": 1, "disagree": 0}, "mean_difference": 0.015, "mean_absolute_difference_as_percent_of_the_mean_size": 2.9, "mean_absolute_difference_in_changes_between_members_as_percent_of_their_mean_size": 8.7}}}]}